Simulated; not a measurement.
{"material": "P4/nmm PrOCl(001) on I-42d CuInTe₂(001)", "family": "junctions of semiconductors and insulators", "design": {"substrate": "CuInTe2", "film": "PrOCl", "fit": 1}, "method": "One abrupt interface between two stoichiometric slabs in vacuum, at 0 K, with the film strained to the substrate. Indices are on the axes of each space group's standard setting. Each crystal was relaxed beforehand in r²SCAN+rVV10 in VASP. The learned potential PET-MAD ranked its faces and endings, and with D3 chose the arrangement, and but for magnetic metals and some other magnets set the film's thinning and inner displacements and each slab's far face, which DFT holds as they are. r²SCAN+rVV10 in our DFT code (PAW, 480 eV, dipole correction) relaxed up to 6 Å on each side of the interface, and the same atoms of each slab alone, for up to three pairs of endings. The values are those of the pair with the highest work of separation less the cost of its two cuts, which is the potential's less what the bare slabs gain in DFT. Band edges are those of the unstrained bulk crystals in HSE06, plus any spin–orbit shift from r²SCAN in VASP, lined up by the atoms' potentials in each slab's middle, and followed to the interface along any field there.", "check_against_measurements": {"summary": "The valence offsets were compared with published measurements on 103 pairs, whatever face was measured, and the conduction offsets on 40, many of them derived from measured gaps. They were 0.91 and 0.93 eV off (root mean square). Half of the valence offsets were within 0.38 eV, but 19 missed by over 1 eV, and the worst by 3.9 eV. Sorted afterwards, those with a face that is said to be made neutral by a partly filled plane, or with a warning of a field, did no better than predicting no change, and those with a gap of over 6 eV were about 1.2 eV off. The work and the dipole are unchecked. About a fifth of the library was added after this comparison: most of its magnets, ordered alloys and semimetals, every crystal of over 24 atoms, and those with Pr, Nd or a noble gas.", "properties": {"valence offset": {"bar": "missed, with a mean error in a change of 0.92 eV, against a bar of 0.35 and 1.76 for predicting no change", "least_change_taken_as_resolved": "0.95 eV"}, "conduction offset": {"bar": "missed, with a mean error in a change of 0.70 eV, against a bar of 0.35 and 1.42 for predicting no change", "least_change_taken_as_resolved": "0.95 eV"}}}, "known_limit": "Our DFT code often warns that a k-mesh, which is shifted off Γ, lacks the crystal's symmetry. For 107 bulk crystals with that warning, the HSE06 gaps were within 0.1 eV of VASP's. Its effect on the slabs is untested.", "warnings": ["The 4f electrons of Pr are held in the core, as for a trivalent atom, by pslibrary's PAW files with an added f projector that was set by agreement with VASP.", "In real PrOCl, 4f levels can lie inside this gap, which may then be narrower by over 1 eV, with a higher valence edge, and neither code has them.", "Nothing tests how far the two crystals would react in time, or whether this interface could be grown. Other faces, endings or oxygen contents can give very different values."], "caution": "Some of these results are doubtful; see the notes after them.", "substrate": {"formula": "CuInTe2", "space_group": "I-42d", "lattice_lengths_A": [6.209, 6.209, 12.407], "face": "(001)", "cells_in_the_ending": 1, "outer_planes_before_relaxing": "Te, CuIn at 1.6 Å (the cut goes through a plane of Te₂, and leaves it partly filled, with Te)", "on_the_relaxed_bare_face": "each element's outermost atom lies at a depth of 0.0 Å for Te, 2.0 Å for Cu and 2.1 Å for In", "hse06_gap_eV": 0.83, "r2scan_rvv10_gap_without_spin_orbit_coupling_eV": 0.46, "spin_orbit_coupling_included": true, "bare_ionisation_energy_eV": 5.65, "bare_electron_affinity_eV": 4.82}, "film": {"formula": "PrOCl", "space_group": "P4/nmm", "lattice_lengths_A": [4.068, 4.068, 6.804], "face": "(001)", "cells_in_the_ending": 1, "outer_planes_before_relaxing": "Cl, Pr at 1.3 Å, O₂ at 2.5 Å", "on_the_relaxed_bare_face": "each element's outermost atom lies at a depth of 0.0 Å for Cl, 1.5 Å for Pr and 2.7 Å for O", "note": "The lattice lengths are the unstrained crystal's, and the bare levels the strained film's.", "hse06_gap_eV": 5.89, "r2scan_rvv10_gap_without_spin_orbit_coupling_eV": 4.99, "spin_orbit_coupling_included": true, "bare_ionisation_energy_eV": 7.93, "bare_electron_affinity_eV": 2.04}, "fit": "5 cells of PrOCl(001) on 2 of CuInTe₂(001), with [2-10] along [110], in 77.1 Å² and 154 atoms; the film is strained by −3.5% and −3.5% in the plane and +4.1% along its normal", "values": {"valence_offset_eV": -2.48, "conduction_offset_eV": 2.58, "work_of_separation_J_per_m2": 0.18, "shortest_distance_across_A": 3.47, "interface_dipole_eV": -0.2, "alignment": "straddling (type I), with the lower conduction edge in CuInTe₂ and the higher valence edge in CuInTe₂"}, "standard_errors": {}, "definitions": {"valence_offset_eV": "The film's valence edge less the substrate's.", "conduction_offset_eV": "The film's conduction edge less the substrate's.", "work_of_separation_J_per_m2": "The energy to part the interface into two relaxed slabs, with the film still strained.", "shortest_distance_across_A": "The shortest distance between an atom of the substrate and one of the film.", "interface_dipole_eV": "How far joining raises the film's levels against the substrate's, from where a common vacuum level puts them."}, "search": ["the learned potential PET-MAD, with D3's dispersion, relaxed 32 placings, and has a work of separation of 0.17 J/m² for this one", "CuInTe₂ ends, before relaxing and in one cell of its face, in Te, CuIn at 1.6 Å (the cut goes through a plane of Te₂, and leaves it partly filled, with Te)", "PrOCl ends, before relaxing and in one cell of its face, in Cl, Pr at 1.3 Å, O₂ at 2.5 Å", "the potential has no spin, and was given La in place of Pr"], "other_endings": [], "bonding": "shortest distance across 3.47 Å (Cl–Te, the film's atom first); contacts within 1.17 times their covalent radii and 0.7 Å of both atoms' shortest: Pr–Te 2.6 per nm² at 3.79–3.84 Å", "structure": {"cell_A": [[6.209, 6.209, 0.0], [-6.209, 6.209, 0.0], [0.0, 0.0, 60.48]], "symbols": "Te Cu In Te Te Cu In Te Te Cu In Te Te Cu In Te Te Cu In Te Te Cu In Te Te Cu In Te Te Cu In Te Te Cu In Te Te Cu In Te Te Cu In Te Te Cu In Te Te Cu In Te Te Cu In Te Te Cu In Te Te Cu In Te Cl Pr O O Pr Cl Cl Pr O O Pr Cl Cl Pr O O Pr Cl Cl Pr O O Pr Cl Cl Pr O O Pr Cl Cl Pr O O Pr Cl Cl Pr O O Pr Cl Cl Pr O O Pr Cl Cl Pr O O Pr Cl Cl Pr O O Pr Cl Cl Pr O O Pr Cl Cl Pr O O Pr Cl Cl Pr O O Pr Cl Cl Pr O O Pr Cl Cl Pr O O Pr Cl", "substrate_atoms": 64, "positions_from_the_learned_potential_A": [[1.67, 4.45, 6.65], [0.49, 9.88, 8.68], [2.63, 5.71, 8.77], [-1.47, 10.65, 10.13], [1.56, 1.75, 10.08], [-3.09, 9.3, 11.65], [0.0, 0.04, 11.7], [-1.76, 7.76, 13.23], [1.76, 4.66, 13.23], [3.1, 6.21, 14.78], [-0.0, 9.31, 14.78], [-4.66, 7.55, 16.33], [4.66, 4.87, 16.33], [6.21, 6.21, 17.88], [3.1, 3.1, 17.88], [1.34, 4.66, 19.43], [-1.34, 7.76, 19.43], [-0.0, 9.31, 20.98], [3.1, 6.21, 20.98], [-1.55, 10.65, 22.53], [1.55, 1.76, 22.53], [3.1, 3.1, 24.09], [6.21, 6.21, 24.09], [-1.76, 7.76, 25.64], [1.76, 4.66, 25.64], [3.18, 6.14, 27.09], [0.16, 9.14, 27.09], [1.63, 1.68, 29.05], [-1.25, 11.11, 28.39], [-0.4, 0.45, 30.08], [3.5, 3.62, 30.44], [-0.82, 8.17, 31.65], [1.67, 10.66, 6.65], [0.49, 3.67, 8.68], [-3.58, 5.71, 8.77], [-1.47, 4.44, 10.13], [1.56, 7.95, 10.08], [-3.09, 3.09, 11.65], [0.0, 6.25, 11.7], [4.44, 7.76, 13.23], [-4.44, 4.66, 13.23], [-3.1, 6.21, 14.78], [-0.0, 3.1, 14.78], [1.55, 7.55, 16.33], [-1.55, 4.87, 16.33], [-0.0, 6.21, 17.88], [3.1, 9.31, 17.88], [1.34, 10.87, 19.43], [-1.34, 1.55, 19.43], [-0.0, 3.1, 20.98], [-3.1, 6.21, 20.98], [-1.55, 4.44, 22.53], [1.55, 7.97, 22.53], [3.1, 9.31, 24.09], [-0.0, 6.21, 24.09], [4.44, 7.76, 25.64], [-4.44, 4.66, 25.64], [-3.14, 6.27, 27.39], [-0.1, 3.22, 27.36], [1.52, 7.29, 28.6], [-1.98, 4.58, 28.97], [-0.62, 6.51, 29.78], [2.26, 8.75, 31.04], [3.86, 6.24, 31.68], [2.65, 9.63, 53.83], [-2.32, 5.9, 52.36], [-1.7, 4.04, 51.07], [-4.18, 5.29, 51.07], [2.65, 9.63, 49.78], [-2.32, 5.9, 48.37], [2.64, 9.63, 46.56], [-2.32, 5.9, 45.19], [-1.7, 4.04, 43.92], [-4.18, 5.28, 43.92], [2.64, 9.63, 42.66], [-2.32, 5.9, 41.29], [2.64, 9.63, 39.48], [-2.32, 5.91, 38.06], [-1.7, 4.04, 36.8], [-4.18, 5.29, 36.8], [2.65, 9.64, 35.49], [-2.36, 5.82, 34.04], [-4.8, 7.15, 53.83], [2.65, 3.42, 52.36], [-2.94, 7.77, 51.07], [0.78, 2.8, 51.07], [-4.8, 7.15, 49.78], [2.65, 3.42, 48.37], [-4.81, 7.15, 46.56], [2.64, 3.42, 45.19], [-2.94, 7.77, 43.92], [0.78, 2.8, 43.92], [-4.81, 7.14, 42.66], [2.65, 3.42, 41.29], [-4.81, 7.15, 39.48], [2.66, 3.42, 38.03], [-2.93, 7.77, 36.76], [0.79, 2.79, 36.8], [-4.8, 7.14, 35.49], [2.56, 3.38, 34.02], [-1.08, 8.39, 53.83], [0.16, 10.87, 52.36], [0.79, 9.01, 51.07], [-1.7, 10.25, 51.07], [-1.08, 8.39, 49.78], [0.16, 10.87, 48.37], [-1.08, 8.39, 46.56], [0.16, 10.87, 45.19], [0.78, 9.01, 43.92], [-1.7, 10.25, 43.92], [-1.08, 8.39, 42.66], [0.16, 10.87, 41.29], [-1.08, 8.39, 39.48], [0.15, 10.86, 38.03], [0.78, 9.01, 36.76], [-1.7, 10.25, 36.72], [-1.08, 8.38, 35.43], [0.25, 10.89, 34.07], [3.89, 5.9, 53.83], [-1.08, 2.18, 52.36], [5.75, 6.53, 51.07], [3.27, 7.77, 51.07], [3.89, 5.9, 49.78], [-1.08, 2.18, 48.37], [3.89, 5.9, 46.56], [-1.08, 2.18, 45.19], [5.75, 6.52, 43.92], [3.27, 7.77, 43.92], [3.89, 5.9, 42.66], [-1.08, 2.18, 41.29], [3.89, 5.9, 39.48], [-1.08, 2.17, 38.06], [5.75, 6.52, 36.76], [3.28, 7.76, 36.76], [3.9, 5.91, 35.42], [-1.03, 2.27, 34.05], [0.17, 4.66, 53.83], [1.41, 7.15, 52.36], [2.03, 5.29, 51.07], [-0.46, 6.53, 51.07], [0.16, 4.66, 49.78], [1.4, 7.15, 48.37], [0.16, 4.66, 46.56], [1.4, 7.14, 45.19], [2.02, 5.28, 43.92], [-0.46, 6.52, 43.92], [0.16, 4.66, 42.66], [1.4, 7.15, 41.29], [0.16, 4.66, 39.48], [1.41, 7.14, 38.03], [2.04, 5.28, 36.76], [-0.46, 6.53, 36.77], [0.16, 4.65, 35.5], [1.4, 7.12, 34.15]], "relaxed_positions_A": [[1.67, 4.45, 6.65], [0.49, 9.88, 8.68], [2.63, 5.71, 8.77], [-1.47, 10.65, 10.13], [1.56, 1.75, 10.08], [-3.09, 9.3, 11.65], [0.0, 0.04, 11.7], [-1.76, 7.76, 13.23], [1.76, 4.66, 13.23], [3.1, 6.21, 14.78], [0.0, 9.31, 14.78], [-4.66, 7.55, 16.33], [4.66, 4.87, 16.33], [6.21, 6.21, 17.88], [3.1, 3.1, 17.88], [1.34, 4.66, 19.43], [-1.34, 7.76, 19.43], [0.0, 9.31, 20.98], [3.1, 6.21, 20.98], [-1.55, 10.65, 22.53], [1.55, 1.76, 22.53], [3.1, 3.1, 24.09], [6.21, 6.21, 24.09], [-1.76, 7.76, 25.64], [1.76, 4.66, 25.64], [3.22, 6.1, 27.07], [0.12, 9.17, 27.06], [1.65, 1.66, 29.08], [-1.24, 11.11, 28.44], [-0.39, 0.49, 30.05], [3.51, 3.65, 30.48], [-0.72, 8.2, 31.67], [1.67, 10.66, 6.65], [0.49, 3.67, 8.68], [-3.58, 5.71, 8.77], [-1.47, 4.44, 10.13], [1.56, 7.95, 10.08], [-3.09, 3.09, 11.65], [0.0, 6.25, 11.7], [4.44, 7.76, 13.23], [-4.44, 4.66, 13.23], [-3.1, 6.21, 14.78], [0.0, 3.1, 14.78], [1.55, 7.55, 16.33], [-1.55, 4.87, 16.33], [0.0, 6.21, 17.88], [3.1, 9.31, 17.88], [1.34, 10.87, 19.43], [-1.34, 1.55, 19.43], [0.0, 3.1, 20.98], [-3.1, 6.21, 20.98], [-1.55, 4.44, 22.53], [1.55, 7.97, 22.53], [3.1, 9.31, 24.09], [0.0, 6.21, 24.09], [4.44, 7.76, 25.64], [-4.44, 4.66, 25.64], [-3.14, 6.24, 27.4], [-0.1, 3.2, 27.38], [1.43, 7.18, 28.47], [-2.0, 4.56, 29.05], [-0.64, 6.51, 29.82], [2.2, 8.54, 30.8], [3.94, 6.35, 31.71], [2.68, 9.66, 53.77], [-2.29, 5.94, 52.29], [-1.66, 4.08, 51.0], [-4.15, 5.32, 51.0], [2.68, 9.66, 49.72], [-2.29, 5.94, 48.3], [2.68, 9.66, 46.5], [-2.29, 5.94, 45.12], [-1.67, 4.07, 43.86], [-4.15, 5.32, 43.86], [2.68, 9.66, 42.59], [-2.29, 5.94, 41.22], [2.68, 9.66, 39.41], [-2.29, 5.95, 38.06], [-1.66, 4.08, 36.82], [-4.15, 5.33, 36.81], [2.69, 9.68, 35.55], [-2.33, 5.87, 34.07], [-4.77, 7.18, 53.77], [2.68, 3.45, 52.29], [-2.91, 7.8, 51.0], [0.82, 2.84, 51.0], [-4.77, 7.18, 49.72], [2.68, 3.45, 48.3], [-4.77, 7.18, 46.5], [2.68, 3.45, 45.12], [-2.91, 7.8, 43.86], [0.82, 2.83, 43.86], [-4.77, 7.18, 42.59], [2.68, 3.45, 41.22], [-4.77, 7.18, 39.41], [2.69, 3.46, 38.03], [-2.9, 7.81, 36.76], [0.82, 2.84, 36.79], [-4.77, 7.18, 35.53], [2.62, 3.43, 34.03], [-1.04, 8.42, 53.77], [0.2, 10.91, 52.29], [0.82, 9.05, 51.0], [-1.66, 10.29, 51.0], [-1.05, 8.42, 49.72], [0.2, 10.91, 48.3], [-1.05, 8.42, 46.5], [0.2, 10.9, 45.12], [0.82, 9.04, 43.86], [-1.67, 10.28, 43.86], [-1.05, 8.42, 42.59], [0.2, 10.91, 41.22], [-1.05, 8.42, 39.41], [0.18, 10.91, 38.03], [0.81, 9.05, 36.78], [-1.67, 10.29, 36.74], [-1.04, 8.42, 35.49], [0.28, 10.94, 34.08], [3.92, 5.94, 53.77], [-1.04, 2.21, 52.29], [5.79, 6.56, 51.0], [3.3, 7.81, 51.0], [3.92, 5.94, 49.72], [-1.05, 2.21, 48.3], [3.92, 5.94, 46.5], [-1.05, 2.21, 45.12], [5.78, 6.56, 43.86], [3.3, 7.8, 43.86], [3.92, 5.94, 42.59], [-1.05, 2.21, 41.22], [3.92, 5.94, 39.41], [-1.04, 2.21, 38.05], [5.78, 6.56, 36.77], [3.31, 7.8, 36.78], [3.93, 5.95, 35.48], [-1.01, 2.34, 34.09], [0.2, 4.7, 53.77], [1.44, 7.18, 52.29], [2.06, 5.32, 51.0], [-0.42, 6.56, 51.0], [0.2, 4.7, 49.72], [1.44, 7.18, 48.3], [0.19, 4.7, 46.5], [1.44, 7.18, 45.12], [2.06, 5.32, 43.86], [-0.43, 6.56, 43.86], [0.2, 4.7, 42.59], [1.44, 7.18, 41.22], [0.19, 4.7, 39.41], [1.44, 7.18, 38.03], [2.07, 5.32, 36.77], [-0.43, 6.57, 36.78], [0.19, 4.7, 35.54], [1.45, 7.17, 34.17]], "largest_force_eV_per_A": 0.03}, "notes_on_the_results": {"warnings": ["CuInTe₂'s bare levels, and so the dipole, are those of its partly filled plane, and may be far from a real surface's. So may the line-up, where the crystals hardly bond.", "In the slab of PrOCl, the elements' potentials have shifted from the bulk's by amounts that differ by 0.31 eV, and their mean places its edges.", "The joined cell has rearranged, moving an atom of Te in CuInTe₂ by 1.7 Å, and another search could end elsewhere."]}, "run_times": ["structure search with the learned potential PET-MAD and D3 (154 atoms): 209 s on 16 vCPUs (AMD EPYC).", "r²SCAN+rVV10 potentials and edges of a bulk crystal in our DFT code, 2 runs (6 to 8 atoms): 6 to 7 s each on 16 vCPUs (AMD EPYC).", "HSE06 band edges of a bulk crystal in our DFT code (8 atoms): 14 s on 16 vCPUs (AMD EPYC).", "HSE06 band edges of a bulk crystal in our DFT code (6 atoms): 62 s on 16 vCPUs (AMD EPYC).", "r²SCAN+rVV10 relaxation of a slab in our DFT code, 3 runs (64 to 154 atoms): 71 to 1,833 s each on 16 vCPUs (AMD EPYC, Intel Xeon).", "r²SCAN+rVV10 single point of a slab in our DFT code (154 atoms): 353 s on 60 vCPUs (Intel Xeon).", "r²SCAN+rVV10 single point of a slab in our DFT code, 2 runs (64 to 90 atoms): 89 to 144 s each on 16 vCPUs (AMD EPYC, Intel Xeon)."]}